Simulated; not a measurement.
{"formula": "Ba2MgIr4Si4", "space_group": "Cmcm", "property": "Bader charges", "method": {"name": "r²SCAN, with Bader's analysis of the density", "program": "our DFT code", "known_error": "In our tests on over 100 crystals, our DFT code's and VASP's mean charges of an element differed by 0.01 e in the median, and by about 0.3 e at most, in perchlorates, where our DFT code's match a calculation with all the electrons."}, "notes": ["A Bader charge is not an oxidation state: in a salt it's usually smaller, and in an alloy it also counts how the atoms share the space.", "Our own script averages the atoms' charges, and gives any maximum of the density on a bond between two like atoms of a non-metal or metalloid to those atoms.", "Electrons between the atoms, as in an electride, count as an atom's unless the density has a maximum there.", "The values leave out spin–orbit coupling."], "structure": {"cell": {"a": 10.83, "b": 7.104, "c": 11.341}, "sites": [["Ba", "8e", 0.2017, 0, 0], ["Mg", "4c", 0, 0.0252, 0.25], ["Ir", "8f", 0, 0.3206, 0.6274], ["Ir", "8g", 0.1314, 0.3711, 0.25], ["Si", "8f", 0, 0.3502, 0.0785], ["Si", "8g", 0.1837, 0.7057, 0.25]], "relaxed_in": "r²SCAN", "starting_structure": "a guess, made by putting other elements into another crystal's structure, and relaxing or resizing it with learned potentials"}, "values": {"mean_charges_e": {"Ba": 1.26, "Mg": 1.54, "Ir": -1.92, "Si": 0.91}, "mean_basin_volumes_Å3": {"Ba": 24.7, "Mg": 7.3, "Ir": 26.6, "Si": 13.7}}, "ground_state": {"method": "r²SCAN", "program": "our DFT code", "energy_above_hull_meV_per_atom": 15, "magnetic_order": "none"}, "run_times": {"this_property": ["Our DFT code, r²SCAN single point with Bader charges (22 atoms, 240 k-points): 83 s on 16 vCPUs (Intel Xeon)."]}}